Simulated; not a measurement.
{"series": "Re clusters on bare InP(110)", "what_changes": "the number of atoms", "about": "These values are gathered from the members' own records, and the series may have further members that aren't given here. A pair of members is compared in the methods that have both. The methods disagree on it if two put it in opposite orders, each by more than any stated margin, and it's otherwise too close to tell if one is within that margin. Signs are counted likewise. A percentage is null where the mean size is within the margin. Agreement between methods doesn't show that they're right.", "quantities": [{"quantity": "energy per atom over the bulk metal, in eV", "methods_and_checks": ["Slab DFT in our DFT code, on the lowest flat and heaped clusters that a search with learned potentials and DFT found. Each semilocal method relaxed those, and any hybrid's or VASP's values are single points. A positive binding is a gain. One that breaks or much stretches a bond of the slab counts as reacted, and is used only where no other was found, or where most clusters react. A cluster is heaped if an atom sits on top of others, or stands over 1.2 Å above one and clearly further from the slab, so an upright one counts. Any other is called flat, and can be tilted, puckered or even three-dimensional. Either may be a saddle. This method missed our own marks against measurements. In r²SCAN+rVV10, dimers' binding on metals had a median error of 47% (0.09 eV; always guessing the measured median gives 34%), too strong in 6 of 14, with the right sign in 10 of 11 changes over 0.1 eV. Lone atoms' binding, nearly all on metals, had a median error of 26% (0.53 eV; always guessing the measured median gives 15%), too strong in 21 of 26, with the right sign in 48 of 62 changes over 0.1 eV. Whether the flat cluster of six is the lower gave the observed wetting in 50 of 59 pairs, and wrongly said 'wets' in 9 and 'does not wet' in 0, while guessing that metals alone are wetted gets 50. No nitride, silica or passivated face was among these. The search can miss a form's lowest cluster, and the slab, its mesh or a sheet's cell can be too small. A search of twice the effort from another seed, on 25 random pairs whose surface mostly stays intact, ended over 0.1 eV lower for 8 of 129 structures and as much higher for 1 (by at most 1.2 eV, or 11% of that one's binding against free atoms). It found 6 forms that the first hadn't, and missed 3. With a denser mesh (and a metal one layer thicker) or a wider sheet, the binding per atom of 12 clusters of four against free atoms moved by at most 0.09 eV (2%). Heaped less flat moved by at most 0.11 eV (10% of its mean size), but for one case whose new search missed the lowest heap, by 2.0 eV."], "members": [{"member": "2 atoms", "note": "In rev-vdW-DF2 its lone adatom is another, from a wider search. The surface reacts, and a lower structure may well have been missed.", "r²SCAN+rVV10": 2.37, "PBEsol": 2.03, "rev-vdW-DF2": 2.01}, {"member": "3 atoms", "note": "In rev-vdW-DF2 its lone adatom is another, from a wider search. The surface reacts, and a lower structure may well have been missed.", "r²SCAN+rVV10": 2.03, "PBEsol": 1.76, "rev-vdW-DF2": 1.76}], "agreement": {"margin": 0.04, "all methods": {"on_each_member's_sign": {"agree": 2, "disagree": 0}, "on_each_pair's_order": {"agree": 1, "disagree": 0}}, "PBEsol against r²SCAN+rVV10": {"on_each_member's_sign": {"agree": 2, "disagree": 0}, "on_each_pair's_order": {"agree": 1, "disagree": 0}, "mean_difference": -0.305, "mean_absolute_difference_as_percent_of_the_mean_size": 13.9, "mean_absolute_difference_in_changes_between_members_as_percent_of_their_mean_size": 20.6}, "rev-vdW-DF2 against r²SCAN+rVV10": {"on_each_member's_sign": {"agree": 2, "disagree": 0}, "on_each_pair's_order": {"agree": 1, "disagree": 0}, "mean_difference": -0.315, "mean_absolute_difference_as_percent_of_the_mean_size": 14.3, "mean_absolute_difference_in_changes_between_members_as_percent_of_their_mean_size": 26.5}}}]}